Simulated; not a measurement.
{"material": "Fm-3m Au(111) on Pm-3m Sr₃BiN(110)", "family": "metals on semiconductors and insulators", "design": {"substrate": "Sr3BiN", "film": "Au", "fit": 1}, "method": "One abrupt interface between two stoichiometric slabs in vacuum, at 0 K, with the film strained to the substrate. Indices are on the axes of each space group's standard setting. Each crystal was relaxed beforehand in r²SCAN+rVV10 in VASP. The learned potential PET-MAD ranked its faces and endings, and with D3 chose the arrangement, and but for magnetic metals and some other magnets set the film's thinning and inner displacements and each slab's far face, which DFT holds as they are. r²SCAN+rVV10 in our DFT code (PAW, 480 eV, dipole correction) relaxed up to 6 Å on each side of the interface, and the same atoms of each slab alone, for up to three pairs of endings. The values are those of the pair with the highest work of separation less the cost of its two cuts, which is the potential's. Band edges are those of the unstrained bulk crystals in HSE06, plus any spin–orbit shift, lined up by the atoms' potentials in each slab's middle, and followed to the interface along any field there. The spin–orbit shifts of Sr₃BiN are HSE06's own, on that build. They're how far the whole zone's edges move, against the mean potential, when the coupling is turned on.", "check_against_measurements": {"summary": "The barriers were compared with published measurements on 249 pairs, whatever face was measured and with a pair's two barriers related by its measured gap, and were 0.45 eV off for electrons and 0.53 for holes (root mean square), with the largest misses on wide gaps. Their differences between two substrates under one metal beat predicting none, though for electrons only narrowly without the gaps of over 5 eV, but those between two metals on one substrate didn't: they were 0.44 eV off against 0.38, though 70% of those measured at 0.2 eV or more had the right sign. The works were compared with those of 62 pairs, mostly from liquid drops on ceramics or glass and then raised by 28% (the median by which the solid metals' calculated surface energies exceed their liquids' measured surface tensions), and were 0.76 J/m² too high on average, most of all on nitrides, SiC and diamond, and their differences were worse than predicting none (1.04 against 0.54 J/m²). The dipole is unchecked. Where two metals' barriers were calculated to differ by 0.65 eV or more, the measured difference was typically a third of that, so a ranking of metals is the calculation's, and may not hold in real contacts. The 25 electron barriers that were calculated at 0.6 eV or less, with 1.5 eV or more for holes, were 0.5 eV too low on average. About a fifth of the library was added after this comparison: most of its magnets, ordered alloys and semimetals, every crystal of over 24 atoms, and those with Pr, Nd or a noble gas. Eleven electron barriers with those metals, seven of them Cr's, were then 0.77 eV off, or 0.43 without Cr on BN, which was 2.2 eV too low. Three more were stopped unfinished.", "properties": {"electron barrier": {"bar": "missed, with an error in a change of substrate of 0.63 eV, against a bar of 0.40 and 1.31 for predicting no change", "least_change_taken_as_resolved": "0.65 eV"}, "hole barrier": {"bar": "missed, with an error in a change of substrate of 0.80 eV, against a bar of 0.40 and 1.71 for predicting no change", "least_change_taken_as_resolved": "0.8 eV"}}, "failed": {"a barrier's change between two metals on one substrate": "an error of 0.44 eV, against a bar of 0.40 and 0.38 for predicting no change", "work of separation": "an error in a change of 1.04 J/m², against a bar of 0.45 and 0.54 for predicting no change"}}, "known_limit": "Against measurements of liquid metals on crystals with a gap, this method's works of separation did worse than predicting no change. They are those of ideal, clean faces, and can be many times the measured ones, above all on diamond, SiC and nitrides.", "warnings": ["Nothing tests how far the two crystals would react in time, or whether this interface could be grown. Other faces, endings or oxygen contents can give very different values."], "caution": "Some of these results are doubtful; see the notes after them.", "substrate": {"formula": "Sr3BiN", "space_group": "Pm-3m", "lattice_lengths_A": [5.209, 5.209, 5.209], "face": "(110)", "cells_in_the_ending": 1, "outer_planes_before_relaxing": "Sr, SrBiN at 1.8 Å (the cut goes through a plane of Sr₂, and leaves it partly filled, with Sr)", "on_the_relaxed_bare_face": "each element's outermost atom lies at a depth of 0.0 Å for Sr, 1.4 Å for N and 1.5 Å for Bi", "hse06_gap_eV": 0.58, "r2scan_rvv10_gap_without_spin_orbit_coupling_eV": 0.55, "spin_orbit_coupling_included": true, "bare_ionisation_energy_eV": 1.76, "bare_electron_affinity_eV": 1.18}, "film": {"formula": "Au", "space_group": "Fm-3m", "lattice_lengths_A": [4.112, 4.112, 4.112], "face": "(111)", "cells_in_the_ending": 1, "outer_planes_before_relaxing": "Au, Au at 2.4 Å", "note": "The lattice lengths are the unstrained crystal's, and the bare levels the strained film's.", "bare_work_function_eV": 5.09}, "fit": "10 cells of Au(111) on 2 of Sr₃BiN(110), with [1-21] along [001], in 76.7 Å² and 110 atoms; the film is strained by +3.4% and +1.4% in the plane and −3.2% along its normal", "values": {"electron_barrier_eV": null, "hole_barrier_eV": null, "work_of_separation_J_per_m2": 1.25, "shortest_distance_across_A": 2.94, "interface_dipole_eV": null}, "standard_errors": {"electron_barrier_eV": null, "hole_barrier_eV": null, "interface_dipole_eV": null}, "definitions": {"electron_barrier_eV": "The substrate's conduction edge less the Fermi level.", "hole_barrier_eV": "The Fermi level less the substrate's valence edge.", "work_of_separation_J_per_m2": "The energy to part the interface into two relaxed slabs, with the film still strained.", "shortest_distance_across_A": "The shortest distance between an atom of the substrate and one of the film.", "interface_dipole_eV": "How far joining raises the film's levels against the substrate's, from where a common vacuum level puts them.", "standard_errors": "Rough allowances for tied endings, a field in a slab, charge in r²SCAN's bands or a semimetal's gap on the k-mesh. They aren't statistical, and leave out the method's own error."}, "search": ["the learned potential PET-MAD, with D3's dispersion, relaxed 32 placings, and has a work of separation of 1.17 J/m² for this one", "Sr₃BiN ends, before relaxing and in one cell of its face, in Sr, SrBiN at 1.8 Å (the cut goes through a plane of Sr₂, and leaves it partly filled, with Sr)"], "other_endings": [], "bonding": "shortest distance across 2.94 Å (Au–Sr, the film's atom first); contacts within 1.17 times their covalent radii and 0.7 Å of both atoms' shortest: Au–Sr 19.5 per nm² at 2.94–3.50 Å, Au–Bi 1.3 per nm² at 3.12 Å", "structure": {"cell_A": [[5.209, 0.0, 0.0], [0.0, 14.734, 0.0], [0.0, 0.0, 46.08]], "symbols": "Sr Sr Bi N Sr Sr Sr Bi N Sr Sr Sr Bi N Sr Sr Sr Bi N Sr Sr Sr Bi N Sr Sr Sr Bi N Sr Sr Sr Bi N Sr Sr Sr Bi N Sr Sr Sr Bi N Sr Sr Sr Bi N Sr Sr Sr Bi N Sr Sr Sr Bi N Sr Au Au Au Au Au Au Au Au Au Au Au Au Au Au Au Au Au Au Au Au Au Au Au Au Au Au Au Au Au Au Au Au Au Au Au Au Au Au Au Au Au Au Au Au Au Au Au Au Au Au", "substrate_atoms": 60, "positions_from_the_learned_potential_A": [[2.6, 2.09, 6.65], [0.0, 14.51, 7.98], [0.0, 3.57, 8.18], [2.6, 0.22, 8.05], [2.61, 5.4, 9.71], [2.61, 1.71, 10.06], [0.0, 3.68, 11.74], [0.0, 0.0, 11.74], [2.6, 3.68, 11.74], [2.6, 1.84, 13.58], [2.6, 5.53, 13.58], [0.0, 0.0, 15.42], [0.0, 3.68, 15.42], [2.6, 0.0, 15.42], [2.6, 5.53, 17.26], [2.6, 1.84, 17.26], [0.0, 3.68, 19.11], [0.0, 0.0, 19.11], [2.6, 3.68, 19.11], [2.6, 1.84, 20.95], [2.6, 5.53, 20.95], [0.0, 0.02, 22.83], [0.0, 3.62, 22.66], [2.6, 14.72, 22.73], [2.61, 5.33, 24.44], [2.61, 1.75, 24.89], [0.01, 3.38, 27.01], [0.01, 14.6, 26.32], [2.61, 3.83, 26.38], [2.58, 5.92, 27.73], [2.6, 9.46, 6.65], [0.0, 7.15, 7.98], [0.0, 10.94, 8.18], [2.6, 7.58, 8.05], [2.61, 12.76, 9.71], [2.61, 9.08, 10.06], [0.0, 11.05, 11.74], [0.0, 7.37, 11.74], [2.6, 11.05, 11.74], [2.6, 9.21, 13.58], [2.6, 12.89, 13.58], [0.0, 7.37, 15.42], [0.0, 11.05, 15.42], [2.6, 7.37, 15.42], [2.6, 12.89, 17.26], [2.6, 9.21, 17.26], [0.0, 11.05, 19.11], [0.0, 7.37, 19.11], [2.6, 11.05, 19.11], [2.6, 9.21, 20.95], [2.6, 12.89, 20.95], [5.21, 7.41, 22.77], [5.21, 11.02, 22.69], [2.6, 7.36, 22.67], [2.61, 12.73, 24.56], [2.6, 9.15, 24.84], [5.19, 10.69, 27.01], [5.2, 7.27, 26.15], [2.61, 11.16, 26.45], [2.63, 13.14, 28.0], [2.67, 1.88, 39.43], [0.94, 1.88, 37.09], [1.82, 3.36, 34.8], [2.59, 1.86, 32.51], [0.87, 1.92, 30.04], [2.67, 4.83, 39.43], [0.94, 4.83, 37.09], [1.82, 6.3, 34.8], [2.64, 4.75, 32.53], [0.87, 4.74, 30.14], [0.07, 3.36, 39.43], [3.55, 3.35, 37.09], [4.42, 4.83, 34.8], [5.2, 3.32, 32.49], [3.45, 3.45, 29.98], [2.67, 7.78, 39.43], [0.94, 7.77, 37.09], [1.82, 9.25, 34.8], [2.7, 7.86, 32.5], [0.99, 7.68, 30.08], [0.07, 6.3, 39.43], [3.55, 6.3, 37.09], [4.42, 7.78, 34.8], [0.2, 6.33, 32.57], [3.66, 6.21, 30.44], [2.67, 10.72, 39.43], [0.94, 10.72, 37.09], [1.82, 12.2, 34.8], [2.73, 10.75, 32.52], [1.46, 10.56, 29.99], [0.07, 9.25, 39.43], [3.55, 9.25, 37.09], [4.42, 10.73, 34.8], [0.09, 9.29, 32.4], [3.66, 8.87, 29.85], [2.67, 13.67, 39.43], [0.94, 13.67, 37.09], [1.82, 0.41, 34.8], [2.73, 13.62, 32.22], [0.45, 13.82, 30.1], [0.07, 12.2, 39.43], [3.55, 12.19, 37.09], [4.42, 13.67, 34.8], [0.2, 12.24, 32.51], [4.12, 11.53, 30.15], [0.07, 0.41, 39.43], [3.55, 0.41, 37.09], [4.42, 1.88, 34.8], [0.04, 0.42, 32.51], [3.4, 0.7, 30.12]], "relaxed_positions_A": [[2.6, 2.09, 6.65], [0.0, 14.51, 7.98], [0.0, 3.57, 8.18], [2.6, 0.22, 8.05], [2.61, 5.4, 9.71], [2.61, 1.71, 10.06], [0.0, 3.68, 11.74], [0.0, 0.0, 11.74], [2.6, 3.68, 11.74], [2.6, 1.84, 13.58], [2.6, 5.53, 13.58], [0.0, 0.0, 15.42], [0.0, 3.68, 15.42], [2.6, 0.0, 15.42], [2.6, 5.53, 17.26], [2.6, 1.84, 17.26], [0.0, 3.68, 19.11], [0.0, 0.0, 19.11], [2.6, 3.68, 19.11], [2.6, 1.84, 20.95], [2.6, 5.53, 20.95], [-0.01, 0.02, 22.84], [-0.0, 3.61, 22.72], [2.6, 14.71, 22.84], [2.61, 5.32, 24.41], [2.59, 1.71, 24.97], [-0.0, 3.48, 26.94], [-0.04, 14.58, 26.58], [2.62, 3.85, 26.36], [2.59, 5.95, 27.7], [2.6, 9.46, 6.65], [0.0, 7.15, 7.98], [0.0, 10.94, 8.18], [2.6, 7.58, 8.05], [2.61, 12.76, 9.71], [2.61, 9.08, 10.06], [0.0, 11.05, 11.74], [0.0, 7.37, 11.74], [2.6, 11.05, 11.74], [2.6, 9.21, 13.58], [2.6, 12.89, 13.58], [0.0, 7.37, 15.42], [0.0, 11.05, 15.42], [2.6, 7.37, 15.42], [2.6, 12.89, 17.26], [2.6, 9.21, 17.26], [0.0, 11.05, 19.11], [0.0, 7.37, 19.11], [2.6, 11.05, 19.11], [2.6, 9.21, 20.95], [2.6, 12.89, 20.95], [5.2, 7.4, 22.74], [5.19, 11.04, 22.74], [2.59, 7.36, 22.71], [2.57, 12.72, 24.59], [2.58, 9.11, 24.77], [5.16, 10.65, 26.91], [5.19, 7.26, 26.15], [2.53, 11.11, 26.4], [2.53, 12.9, 28.14], [2.76, 1.96, 39.28], [1.03, 1.96, 36.94], [1.9, 3.43, 34.65], [2.66, 1.91, 32.38], [0.44, 2.06, 29.86], [2.76, 4.9, 39.28], [1.03, 4.9, 36.94], [1.9, 6.38, 34.65], [2.64, 4.76, 32.41], [0.77, 4.78, 30.04], [0.15, 3.43, 39.28], [3.63, 3.43, 36.94], [4.5, 4.91, 34.65], [5.2, 3.37, 32.37], [3.25, 3.51, 29.84], [2.76, 7.85, 39.28], [1.03, 7.85, 36.94], [1.9, 9.33, 34.65], [2.84, 8.03, 32.38], [1.2, 7.57, 30.05], [0.15, 6.38, 39.28], [3.63, 6.38, 36.94], [4.5, 7.85, 34.65], [0.29, 6.42, 32.47], [3.69, 6.24, 30.41], [2.76, 10.8, 39.28], [1.03, 10.8, 36.94], [1.9, 12.27, 34.65], [2.88, 10.92, 32.35], [1.76, 10.3, 29.84], [0.15, 9.32, 39.28], [3.63, 9.32, 36.94], [4.5, 10.8, 34.65], [0.22, 9.45, 32.29], [4.02, 8.82, 29.67], [2.76, 13.75, 39.28], [1.03, 13.74, 36.94], [1.9, 0.49, 34.65], [2.86, 13.76, 32.17], [0.04, 14.09, 29.66], [0.15, 12.27, 39.28], [3.63, 12.27, 36.94], [4.5, 13.75, 34.65], [0.35, 12.41, 32.32], [4.49, 11.46, 30.01], [0.15, 0.48, 39.28], [3.63, 0.48, 36.94], [4.5, 1.96, 34.65], [0.15, 0.47, 32.3], [2.86, 0.77, 29.9]], "largest_force_eV_per_A": 0.037}, "notes_on_the_results": {"warnings": ["Sr₃BiN's bare levels, and so the dipole, are those of its partly filled plane, and may be far from a real surface's. So may the line-up, where the crystals hardly bond.", "The Fermi level has reached r²SCAN's own valence band, whose carriers hold it back, so the barriers are less sure. The edges are read just behind the relaxed atoms.", "The comparison with measurements had no search of the whole zone, and took every spin–orbit shift from r²SCAN, so it doesn't test how the edges of Sr₃BiN are found here."], "why_null": "Values of electron_barrier_eV, hole_barrier_eV and interface_dipole_eV that aren't known to be sound are left out."}, "run_times": ["structure search with the learned potential PET-MAD and D3 (110 atoms): 125 s on 16 vCPUs (AMD EPYC).", "r²SCAN+rVV10 potentials and edges of a bulk crystal in our DFT code (5 atoms): 5 s on 16 vCPUs (AMD EPYC).", "HSE06 band edges of a bulk crystal in our DFT code (5 atoms): 6 s on 16 vCPUs (AMD EPYC).", "r²SCAN+rVV10 relaxation of a slab in our DFT code, 3 runs (50 to 110 atoms): 53 to 1,996 s each on 16 vCPUs (AMD EPYC, Intel Xeon).", "r²SCAN+rVV10 single point of a slab in our DFT code, 3 runs (50 to 110 atoms): 88 to 344 s each on 16 vCPUs (AMD EPYC, Intel Xeon).", "HSE06 band edges of Sr₃BiN, at listed points and over the zone, in our DFT code (5 atoms): 8 s on 16 vCPUs (AMD EPYC).", "HSE06 band edges of Sr₃BiN over the zone, without and with spin–orbit coupling, each started from r²SCAN, in our DFT code (5 atoms): 65 s on 16 vCPUs (Intel Xeon)."]}